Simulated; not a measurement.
{"formula": "Y3Rh2Ga", "space_group": "P4/mmm", "property": "plasma frequency and Fermi velocity", "method": {"name": "r²SCAN", "program": "The DFT code and BoltzTraP2 26.3.1", "known_error": "In our tests on 28 metals, its plasma frequencies missed the measured ones by 13% in the median and were mostly too high, most of all in the magnets Fe and FeSn, at 1.7 and 2.6 times the measured."}, "notes": ["BoltzTraP2 interpolated the bands from 385 irreducible k-points. The sums over the Fermi surface are at 300 K, without spin–orbit coupling. The plasma frequency is Drude's, unscreened. All electrons are taken to have one mean free path λ, which isn't calculated. Correlations that make electrons heavier are left out."], "caution": "The crystal's structure or ground state is in some doubt; see the notes after the results.", "values": {"plasma_frequency_eV": 4.31, "rms_fermi_velocity_1e5_m_per_s": 5.49, "resistivity_times_mean_free_path_1e-16_ohm_m2": 15.6, "lowest_plasma_frequency_eV": 4.1, "highest_plasma_frequency_eV": 4.41, "resistivity_times_mean_free_path_along_best_axis_1e-16_ohm_m2": 14.6, "resistivity_times_mean_free_path_along_worst_axis_1e-16_ohm_m2": 18.0}, "structure": {"cell": {"a": 3.48, "c": 10.36}, "sites": [["Y", "1a", 0, 0, 0], ["Y", "2g", 0, 0, 0.3219], ["Rh", "2h", 0.5, 0.5, 0.1639], ["Ga", "1d", 0.5, 0.5, 0.5]], "relaxed_in": "r²SCAN", "starting_structure": "a guess, made by putting other elements into a known structure and scaling its cell"}, "ground_state": {"method": "r²SCAN", "program": "dft", "energy_above_hull_meV_per_atom": 40, "magnetic_order": "none"}, "notes_on_the_results": {"notes": ["The plasma frequency is 4.41 eV in the ab plane and 4.10 along c, with a root mean square of 4.31. On their own k-mesh, these sums have 0.49 states per eV and atom at the Fermi level.", "The resistivity times λ is 14.6 × 10⁻¹⁶ Ω m² in the ab plane and 18.0 along c, with a harmonic mean of 15.6.", "The remaining notes are on the crystal's structure and ground state.", "The crystal's relaxation moved far from the starting structure."]}, "run_times": {"this_property": ["r²SCAN single point with band energies, 2 runs (6 atoms, 384 k-points): 9 s (bands at 72 k-points) and 13 s (bands at 168 k-points) on 4 vCPUs (AMD EPYC).", "r²SCAN single point with band energies, 3 runs (6 atoms, 384 k-points): from 7 s (bands at 385 k-points) to 8 s (bands at 320 k-points) on 16 vCPUs (AMD EPYC), summing to 23 s.", "BoltzTraP2, band interpolation and Boltzmann transport, 3 runs (6 atoms): from 8 s (6 bands, 168 irreducible k-points) to 11 s (5 bands, 385 irreducible k-points) on 4 vCPUs (AMD EPYC), summing to 28 s.", "Together these used 9.5 vCPU-minutes."]}}